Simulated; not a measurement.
{"material": "Pm-3n V₃Ge(111) on R-3m Ba₂NF(0001)", "family": "metals on semiconductors and insulators", "design": {"substrate": "Ba2NF", "film": "V3Ge", "fit": 1}, "method": "One abrupt interface between two stoichiometric slabs in vacuum, at 0 K, with the film strained to the substrate. Indices are on the axes of each space group's standard setting. Each crystal was relaxed beforehand in r²SCAN+rVV10 in VASP. The learned potential PET-MAD ranked its faces and endings, and with D3 chose the arrangement, and but for magnetic metals and some other magnets set the film's thinning and inner displacements and each slab's far face, which DFT holds as they are. r²SCAN+rVV10 in our DFT code (PAW, 480 eV, dipole correction) relaxed up to 6 Å on each side of the interface, and the same atoms of each slab alone, for up to three pairs of endings. The values are those of the pair with the highest work of separation less the cost of its two cuts, which is the potential's less what the bare slabs gain in DFT. Band edges are those of the unstrained bulk crystals in HSE06, plus any spin–orbit shift from r²SCAN in VASP, lined up by the atoms' potentials in each slab's middle, and followed to the interface along any field there.", "check_against_measurements": {"summary": "The barriers were compared with published measurements on 249 pairs, whatever face was measured and with a pair's two barriers related by its measured gap, and were 0.45 eV off for electrons and 0.53 for holes (root mean square), with the largest misses on wide gaps. Their differences between two substrates under one metal beat predicting none, though for electrons only narrowly without the gaps of over 5 eV, but those between two metals on one substrate didn't: they were 0.44 eV off against 0.38, though 70% of those measured at 0.2 eV or more had the right sign. The works were compared with those of 62 pairs, mostly from liquid drops on ceramics or glass and then raised by 28% (the median by which the solid metals' calculated surface energies exceed their liquids' measured surface tensions), and were 0.76 J/m² too high on average, most of all on nitrides, SiC and diamond, and their differences were worse than predicting none (1.04 against 0.54 J/m²). The dipole is unchecked. Where two metals' barriers were calculated to differ by 0.65 eV or more, the measured difference was typically a third of that, so a ranking of metals is the calculation's, and may not hold in real contacts. The 25 electron barriers that were calculated at 0.6 eV or less, with 1.5 eV or more for holes, were 0.5 eV too low on average. About a fifth of the library was added after this comparison: most of its magnets, ordered alloys and semimetals, every crystal of over 24 atoms, and those with Pr, Nd or a noble gas. Eleven electron barriers with those metals, seven of them Cr's, were then 0.77 eV off, or 0.43 without Cr on BN, which was 2.2 eV too low. Three more were stopped unfinished.", "properties": {"electron barrier": {"bar": "missed, with an error in a change of substrate of 0.63 eV, against a bar of 0.40 and 1.31 for predicting no change", "least_change_taken_as_resolved": "0.65 eV"}, "hole barrier": {"bar": "missed, with an error in a change of substrate of 0.80 eV, against a bar of 0.40 and 1.71 for predicting no change", "least_change_taken_as_resolved": "0.8 eV"}}, "failed": {"a barrier's change between two metals on one substrate": "an error of 0.44 eV, against a bar of 0.40 and 0.38 for predicting no change", "work of separation": "an error in a change of 1.04 J/m², against a bar of 0.45 and 0.54 for predicting no change"}}, "known_limit": "Against measurements of liquid metals on crystals with a gap, this method's works of separation did worse than predicting no change. They are those of ideal, clean faces, and can be many times the measured ones, above all on diamond, SiC and nitrides. Our DFT code often warns that a k-mesh, which is shifted off Γ, lacks the crystal's symmetry. For 107 bulk crystals with that warning, the HSE06 gaps were within 0.1 eV of VASP's. Its effect on the slabs is untested.", "warnings": ["V₃Ge is taken to have no magnetic order, and so has no spin here, whether or not r²SCAN would give it a moment.", "Nothing tests how far the two crystals would react in time, or whether this interface could be grown. Other faces, endings or oxygen contents can give very different values."], "caution": "Some of these results are doubtful; see the notes after them.", "substrate": {"formula": "Ba2NF", "space_group": "R-3m", "lattice_lengths_A": [3.977, 3.977, 19.709], "face": "(0001)", "cells_in_the_ending": 2, "outer_planes_before_relaxing": "F, Ba₂ at 1.8 Å", "on_the_relaxed_bare_face": "each element's outermost atom lies at a depth of 0.0 Å for F, 1.2 Å for Ba and 2.7 Å for N", "hse06_gap_eV": 1.84, "r2scan_rvv10_gap_without_spin_orbit_coupling_eV": 1.1, "spin_orbit_coupling_included": true, "bare_ionisation_energy_eV": 3.39, "bare_electron_affinity_eV": 1.55}, "film": {"formula": "V3Ge", "space_group": "Pm-3n", "lattice_lengths_A": [4.73, 4.73, 4.73], "face": "(111)", "cells_in_the_ending": 1, "outer_planes_before_relaxing": "V₃, Ge at 0.7 Å, V₃ at 1.4 Å, Ge at 2.0 Å", "on_the_relaxed_bare_face": "each element's outermost atom lies at a depth of 0.0 Å for V and 0.5 Å for Ge", "note": "The lattice lengths are the unstrained crystal's, and the bare levels the strained film's.", "bare_work_function_eV": 3.96}, "fit": "2 cells of V₃Ge(111) on 6 of Ba₂NF(0001), with [10-1] along [1-100], in 82.2 Å² and 168 atoms; the film is strained by +3.0% and +3.0% in the plane and −2.7% along its normal", "values": {"electron_barrier_eV": 1.08, "hole_barrier_eV": 0.76, "work_of_separation_J_per_m2": 1.32, "shortest_distance_across_A": 1.92, "interface_dipole_eV": 1.33}, "standard_errors": {"work_of_separation_J_per_m2": 0.01, "electron_barrier_eV": 0.08, "hole_barrier_eV": 0.08, "interface_dipole_eV": 0.02, "shortest_distance_across_A": 0.01}, "definitions": {"electron_barrier_eV": "The substrate's conduction edge less the Fermi level.", "hole_barrier_eV": "The Fermi level less the substrate's valence edge.", "work_of_separation_J_per_m2": "The energy to part the interface into two relaxed slabs, with the film still strained.", "shortest_distance_across_A": "The shortest distance between an atom of the substrate and one of the film.", "interface_dipole_eV": "How far joining raises the film's levels against the substrate's, from where a common vacuum level puts them.", "standard_errors": "Rough allowances for tied endings, a field in a slab, charge in r²SCAN's bands or a semimetal's gap on the k-mesh. They aren't statistical, and leave out the method's own error."}, "search": ["the learned potential PET-MAD, with D3's dispersion, relaxed 32 placings of 2 pairs of endings, and has a work of separation of 1.33 J/m² for this one", "Ba₂NF(0001) is made neutral by a partly filled outer plane, and ends, before relaxing and in 2 cells of its face, in F, Ba₂ at 1.8 Å", "V₃Ge ends, before relaxing and in one cell of its face, in V₃, Ge at 0.7 Å, V₃ at 1.4 Å, Ge at 2.0 Å"], "other_endings": ["in the same DFT with V₃Ge ending in Ge, V₃ at 0.7 Å, Ge at 1.4 Å, V₃ at 2.0 Å, which ranks 0.04 J/m² behind: electron barrier 1.23 eV, hole barrier 0.61 eV, dipole +1.38 eV and work of separation 1.31 J/m², with a bare work function of 4.17 eV for V₃Ge and V–F nearest across (its joined cell's furthest atom, of F, moved 0.48 Å)", "another pair of endings ties with the first, in this ranking or in the potential's alone, so its values could have come first"], "bonding": "shortest distance across 1.92 Å (V–F, the film's atom first); contacts within 1.17 times their covalent radii and 0.7 Å of both atoms' shortest: V–F 3.7 per nm² at 1.92–1.93 Å, Ge–Ba 2.4 per nm² at 3.74–3.77 Å, V–Ba 8.5 per nm² at 3.76–4.29 Å", "structure": {"cell_A": [[-5.965, -3.444, 0.0], [5.965, -10.332, 0.0], [0.0, 0.0, 51.84]], "symbols": "F Ba Ba N N Ba Ba F F Ba Ba N N Ba Ba F F Ba Ba N N Ba Ba F F Ba Ba N N Ba Ba F F Ba Ba N N Ba Ba F F Ba Ba N N Ba Ba F F Ba Ba N N Ba Ba F F Ba Ba N N Ba Ba F F Ba Ba N N Ba Ba F F Ba Ba N N Ba Ba F F Ba Ba N N Ba Ba F F Ba Ba N N Ba Ba F Ge V V V Ge V V V Ge V V V Ge V V V Ge V V V Ge V V V Ge V V V Ge V V V Ge V V V Ge V V V Ge V V V Ge V V V Ge V V V Ge V V V Ge V V V Ge V V V Ge V V V Ge V V V", "substrate_atoms": 96, "positions_from_the_learned_potential_A": [[-0.02, -4.6, 6.72], [-1.95, -5.72, 8.08], [1.93, -5.78, 7.98], [-0.01, -6.89, 9.47], [1.98, -3.44, 9.7], [-2.01, -8.05, 11.08], [0.03, -4.57, 11.04], [1.99, -5.74, 12.94], [-1.99, -5.74, 12.94], [-0.0, -6.89, 14.73], [1.99, -3.44, 14.73], [-0.0, -4.59, 16.23], [-1.99, -8.04, 16.23], [-1.99, -5.74, 17.73], [1.99, -5.74, 17.73], [1.99, -3.44, 19.51], [-0.0, -6.89, 19.51], [-0.0, -4.59, 21.3], [-1.99, -8.04, 21.3], [1.99, -5.74, 22.8], [-1.99, -5.74, 22.8], [0.0, -6.89, 24.3], [-3.98, -6.89, 24.3], [-1.99, -8.04, 26.08], [-0.0, -4.59, 26.08], [1.94, -5.75, 28.02], [-1.98, -5.73, 27.95], [3.98, -6.92, 29.59], [0.02, -6.86, 29.34], [1.96, -8.04, 31.01], [-1.98, -8.02, 30.86], [2.07, -5.72, 32.32], [3.96, -11.49, 6.72], [-3.94, -2.28, 8.08], [-0.06, -2.33, 7.98], [-2.0, -3.45, 9.47], [5.96, -10.33, 9.7], [-4.0, -4.6, 11.08], [4.0, -11.46, 11.04], [0.0, -2.3, 12.94], [-3.98, -2.3, 12.94], [-1.99, -3.44, 14.73], [-0.0, -0.0, 14.73], [-1.99, -1.15, 16.23], [-3.98, -4.59, 16.23], [-3.98, -2.3, 17.73], [0.0, -2.3, 17.73], [0.0, -0.0, 19.51], [-1.99, -3.44, 19.51], [-1.99, -1.15, 21.3], [-3.98, -4.59, 21.3], [-0.0, -2.3, 22.8], [-3.98, -2.3, 22.8], [-1.99, -3.44, 24.3], [-5.97, -3.44, 24.3], [-3.98, -4.59, 26.08], [-1.99, -1.15, 26.08], [-0.0, -2.35, 28.0], [1.93, -12.64, 27.95], [1.92, -3.44, 29.58], [-1.98, -3.5, 29.32], [-0.02, -4.6, 31.11], [-3.97, -4.6, 31.0], [-0.06, -2.2, 32.3], [1.97, -8.04, 6.72], [0.04, -9.17, 8.08], [3.92, -9.22, 7.98], [1.97, -10.33, 9.47], [3.97, -6.88, 9.7], [-0.02, -11.49, 11.08], [2.02, -8.02, 11.04], [3.98, -9.18, 12.94], [-0.0, -9.18, 12.94], [1.99, -10.33, 14.73], [3.98, -6.89, 14.73], [1.99, -8.04, 16.23], [-0.0, -11.48, 16.23], [0.0, -9.18, 17.73], [3.98, -9.18, 17.73], [3.98, -6.89, 19.51], [1.99, -10.33, 19.51], [1.99, -8.04, 21.3], [-0.0, -11.48, 21.3], [3.98, -9.18, 22.8], [-0.0, -9.18, 22.8], [1.99, -10.33, 24.3], [-1.99, -10.33, 24.3], [-0.0, -11.48, 26.08], [1.99, -8.04, 26.08], [3.94, -9.16, 28.01], [-0.01, -9.21, 27.96], [0.03, -13.74, 29.56], [1.95, -10.31, 29.32], [-2.02, -1.18, 30.79], [-0.01, -11.49, 31.12], [3.92, -9.31, 32.29], [-0.02, -11.49, 45.12], [2.04, -6.31, 44.43], [0.44, -8.87, 44.44], [3.45, -8.97, 44.44], [-2.0, -8.05, 43.84], [0.08, -6.38, 43.28], [1.48, -3.64, 43.28], [-1.6, -10.69, 43.28], [1.98, -8.05, 42.49], [-1.99, -6.26, 41.94], [2.41, -5.49, 41.94], [-0.46, -8.95, 41.94], [-0.01, -11.49, 41.27], [1.98, -9.82, 40.58], [3.51, -7.17, 40.58], [0.44, -7.16, 40.58], [-2.0, -8.05, 39.95], [-0.01, -9.74, 39.29], [4.43, -8.93, 39.29], [1.51, -5.48, 39.29], [1.97, -8.05, 38.6], [-2.01, -9.85, 37.99], [-0.46, -7.15, 37.99], [-3.56, -7.16, 37.99], [-0.01, -11.5, 37.3], [1.92, -6.29, 36.59], [0.46, -8.98, 36.6], [3.52, -8.9, 36.59], [-2.02, -8.07, 36.16], [-0.16, -6.35, 35.29], [1.55, -10.72, 35.26], [-1.48, -10.52, 35.29], [1.97, -8.07, 34.69], [-2.12, -6.43, 34.21], [2.71, -5.51, 34.1], [-0.54, -8.75, 34.19], [-0.02, -4.6, 45.12], [-3.93, -2.87, 44.43], [0.44, -1.98, 44.44], [-2.52, -5.52, 44.44], [-2.0, -1.16, 43.84], [0.08, -13.27, 43.28], [1.48, -10.52, 43.28], [-1.6, -3.8, 43.28], [-3.99, -4.61, 42.49], [3.97, -9.7, 41.94], [2.41, -12.38, 41.94], [-0.46, -2.06, 41.94], [-0.01, -4.61, 41.27], [-3.99, -6.38, 40.58], [-2.46, -3.72, 40.58], [-5.52, -3.72, 40.58], [-2.0, -1.16, 39.95], [-0.01, -2.86, 39.29], [-1.53, -5.48, 39.29], [1.51, -12.37, 39.29], [-3.99, -4.6, 38.61], [-2.0, -2.94, 37.99], [-0.45, -0.27, 37.99], [2.43, -10.6, 37.99], [-0.02, -4.6, 37.3], [-4.01, -2.83, 36.61], [0.47, -2.07, 36.61], [-2.44, -5.47, 36.63], [-1.98, -1.15, 36.14], [-0.1, -13.25, 35.28], [1.57, -3.81, 35.3], [-1.47, -3.64, 35.28], [-3.98, -4.6, 34.7], [3.78, -9.99, 34.07], [-3.3, -2.12, 34.19], [-0.6, -1.78, 34.08]], "relaxed_positions_A": [[-0.02, -4.6, 6.72], [-1.95, -5.72, 8.08], [1.93, -5.78, 7.98], [-0.01, -6.89, 9.47], [1.98, -3.44, 9.7], [-2.01, -8.05, 11.08], [0.03, -4.57, 11.04], [1.99, -5.74, 12.94], [-1.99, -5.74, 12.94], [0.0, -6.89, 14.73], [1.99, -3.44, 14.73], [0.0, -4.59, 16.23], [-1.99, -8.04, 16.23], [-1.99, -5.74, 17.73], [1.99, -5.74, 17.73], [1.99, -3.44, 19.51], [0.0, -6.89, 19.51], [0.0, -4.59, 21.3], [-1.99, -8.04, 21.3], [1.99, -5.74, 22.8], [-1.99, -5.74, 22.8], [0.0, -6.89, 24.3], [-3.98, -6.89, 24.3], [-1.99, -8.04, 26.08], [0.0, -4.59, 26.08], [1.95, -5.75, 27.91], [-1.98, -5.72, 27.85], [3.97, -6.94, 29.49], [0.04, -6.86, 29.26], [1.95, -8.05, 30.94], [-1.97, -8.02, 30.75], [2.13, -5.72, 32.26], [3.96, -11.49, 6.72], [-3.94, -2.28, 8.08], [-0.06, -2.33, 7.98], [-2.0, -3.45, 9.47], [5.96, -10.33, 9.7], [-4.0, -4.6, 11.08], [4.0, -11.46, 11.04], [0.0, -2.3, 12.94], [-3.98, -2.3, 12.94], [-1.99, -3.44, 14.73], [0.0, 0.0, 14.73], [-1.99, -1.15, 16.23], [-3.98, -4.59, 16.23], [-3.98, -2.3, 17.73], [0.0, -2.3, 17.73], [0.0, 0.0, 19.51], [-1.99, -3.44, 19.51], [-1.99, -1.15, 21.3], [-3.98, -4.59, 21.3], [0.0, -2.3, 22.8], [-3.98, -2.3, 22.8], [-1.99, -3.44, 24.3], [-5.97, -3.44, 24.3], [-3.98, -4.59, 26.08], [-1.99, -1.15, 26.08], [0.0, -2.34, 27.9], [1.93, -12.65, 27.84], [1.94, -3.43, 29.49], [-1.97, -3.48, 29.23], [-0.01, -4.61, 31.02], [-3.99, -4.6, 30.91], [-0.1, -2.19, 32.23], [1.97, -8.04, 6.72], [0.04, -9.17, 8.08], [3.92, -9.22, 7.98], [1.97, -10.33, 9.47], [3.97, -6.88, 9.7], [-0.02, -11.49, 11.08], [2.02, -8.02, 11.04], [3.98, -9.18, 12.94], [0.0, -9.18, 12.94], [1.99, -10.33, 14.73], [3.98, -6.89, 14.73], [1.99, -8.04, 16.23], [0.0, -11.48, 16.23], [0.0, -9.18, 17.73], [3.98, -9.18, 17.73], [3.98, -6.89, 19.51], [1.99, -10.33, 19.51], [1.99, -8.04, 21.3], [0.0, -11.48, 21.3], [3.98, -9.18, 22.8], [0.0, -9.18, 22.8], [1.99, -10.33, 24.3], [-1.99, -10.33, 24.3], [0.0, -11.48, 26.08], [1.99, -8.04, 26.08], [3.95, -9.16, 27.89], [0.01, -9.2, 27.85], [0.02, -13.76, 29.47], [1.97, -10.31, 29.22], [-2.06, -1.2, 30.73], [-0.05, -11.5, 30.99], [3.91, -9.34, 32.24], [-0.02, -11.48, 45.12], [2.03, -6.3, 44.43], [0.44, -8.86, 44.44], [3.44, -8.96, 44.43], [-2.01, -8.04, 43.84], [0.08, -6.37, 43.28], [1.47, -3.62, 43.28], [-1.6, -10.68, 43.28], [1.97, -8.04, 42.49], [-2.0, -6.25, 41.94], [2.41, -5.48, 41.94], [-0.46, -8.94, 41.94], [-0.02, -11.48, 41.27], [1.97, -9.81, 40.58], [3.5, -7.16, 40.58], [0.44, -7.15, 40.58], [-2.0, -8.04, 39.95], [-0.02, -9.73, 39.29], [4.43, -8.92, 39.28], [1.5, -5.47, 39.29], [1.97, -8.05, 38.6], [-2.0, -9.85, 37.98], [-0.45, -7.15, 37.98], [-3.57, -7.14, 37.98], [-0.01, -11.49, 37.3], [1.93, -6.28, 36.59], [0.44, -8.96, 36.58], [3.53, -8.9, 36.57], [-2.03, -8.06, 36.18], [-0.2, -6.35, 35.32], [1.59, -10.74, 35.28], [-1.48, -10.47, 35.31], [1.98, -8.05, 34.68], [-2.18, -6.48, 34.21], [2.81, -5.48, 34.05], [-0.55, -8.58, 34.19], [-0.02, -4.59, 45.12], [-3.93, -2.86, 44.43], [0.44, -1.97, 44.44], [-2.52, -5.51, 44.43], [-2.01, -1.15, 43.84], [0.08, -13.26, 43.28], [1.47, -10.51, 43.28], [-1.6, -3.79, 43.28], [-3.99, -4.59, 42.49], [3.97, -9.69, 41.94], [2.41, -12.37, 41.94], [-0.46, -2.05, 41.94], [-0.02, -4.59, 41.27], [-3.99, -6.36, 40.58], [-2.46, -3.71, 40.58], [-5.52, -3.71, 40.58], [-2.0, -1.15, 39.95], [-0.02, -2.84, 39.29], [-1.54, -5.47, 39.28], [1.5, -12.36, 39.29], [-3.99, -4.59, 38.61], [-1.99, -2.94, 37.97], [-0.44, -0.26, 37.97], [2.43, -10.59, 37.97], [-0.02, -4.6, 37.32], [-4.0, -2.81, 36.57], [0.47, -2.08, 36.62], [-2.44, -5.47, 36.6], [-1.98, -1.15, 36.14], [-0.13, -13.28, 35.31], [1.58, -3.85, 35.34], [-1.46, -3.6, 35.32], [-4.02, -4.62, 34.68], [3.75, -10.02, 34.03], [-3.26, -2.16, 34.2], [-0.64, -1.77, 34.03]], "largest_force_eV_per_A": 0.017}, "notes_on_the_results": {"warnings": ["Ba₂NF's bare levels, and so the dipole, are those of its partly filled plane, and may be far from a real surface's. So may the line-up, where the crystals hardly bond."]}, "run_times": ["structure search with the learned potential PET-MAD and D3 (168 atoms): 220 s on 16 vCPUs (AMD EPYC).", "r²SCAN+rVV10 potentials and edges of a bulk crystal in our DFT code (4 atoms): 5 s on 16 vCPUs (AMD EPYC).", "HSE06 band edges of a bulk crystal in our DFT code (4 atoms): 5 s on 16 vCPUs (AMD EPYC).", "r²SCAN+rVV10 relaxation of a slab in our DFT code, 5 runs (72 to 168 atoms): 127 to 830 s each on 16 vCPUs (Intel Xeon).", "r²SCAN+rVV10 single point of a slab in our DFT code, 2 runs (168 atoms): 580 to 632 s each on 60 vCPUs (AMD EPYC, Intel Xeon).", "r²SCAN+rVV10 single point of a slab in our DFT code, 3 runs (72 to 96 atoms): 131 to 743 s each on 16 vCPUs (Intel Xeon)."]}